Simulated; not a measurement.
{"material": "R-3m YOF(0001) on P6₃mc ZnO(0001)A", "family": "junctions of semiconductors and insulators", "design": {"substrate": "ZnO", "film": "YOF", "fit": 1}, "method": "One abrupt interface between two stoichiometric slabs in vacuum, at 0 K, with the film strained to the substrate. Indices are on the axes of each space group's standard setting. Each crystal was relaxed beforehand in r²SCAN+rVV10 in VASP. The learned potential PET-MAD ranked its faces and endings, and with D3 chose the arrangement, and but for magnetic metals and some other magnets set the film's thinning and inner displacements and each slab's far face, which DFT holds as they are. r²SCAN+rVV10 in our DFT code (PAW, 480 eV, dipole correction) relaxed up to 6 Å on each side of the interface, and the same atoms of each slab alone, for up to three pairs of endings. The values are those of the pair with the highest work of separation less the cost of its two cuts, which is the potential's less what the bare slabs gain in DFT. Band edges are those of the unstrained bulk crystals in HSE06, plus any spin–orbit shift from r²SCAN in VASP, lined up by the atoms' potentials in each slab's middle, and followed to the interface along any field there.", "check_against_measurements": {"summary": "The valence offsets were compared with published measurements on 103 pairs, whatever face was measured, and the conduction offsets on 40, many of them derived from measured gaps. They were 0.91 and 0.93 eV off (root mean square). Half of the valence offsets were within 0.38 eV, but 19 missed by over 1 eV, and the worst by 3.9 eV. Sorted afterwards, those with a face that is said to be made neutral by a partly filled plane, or with a warning of a field, did no better than predicting no change, and those with a gap of over 6 eV were about 1.2 eV off. The work and the dipole are unchecked. About a fifth of the library was added after this comparison: most of its magnets, ordered alloys and semimetals, every crystal of over 24 atoms, and those with Pr, Nd or a noble gas.", "properties": {"valence offset": {"bar": "missed, with a mean error in a change of 0.92 eV, against a bar of 0.35 and 1.76 for predicting no change", "least_change_taken_as_resolved": "0.95 eV"}, "conduction offset": {"bar": "missed, with a mean error in a change of 0.70 eV, against a bar of 0.35 and 1.42 for predicting no change", "least_change_taken_as_resolved": "0.95 eV"}}}, "known_limit": "Our DFT code often warns that a k-mesh, which is shifted off Γ, lacks the crystal's symmetry. For 107 bulk crystals with that warning, the HSE06 gaps were within 0.1 eV of VASP's. Its effect on the slabs is untested.", "warnings": ["Nothing tests how far the two crystals would react in time, or whether this interface could be grown. Other faces, endings or oxygen contents can give very different values."], "caution": "Some of these results are doubtful; see the notes after them.", "substrate": {"formula": "ZnO", "space_group": "P6_3mc", "lattice_lengths_A": [3.232, 3.232, 5.202], "face": "(0001)A", "cells_in_the_ending": 4, "outer_planes_before_relaxing": "O, Zn₄ at 2.0 Å, O₄ at 2.6 Å", "on_the_relaxed_bare_face": "each element's outermost atom lies at a depth of 0.0 Å for O and 1.0 Å for Zn", "hse06_gap_eV": 2.52, "r2scan_rvv10_gap_without_spin_orbit_coupling_eV": 1.19, "spin_orbit_coupling_included": true, "bare_ionisation_energy_eV": 7.42, "bare_electron_affinity_eV": 4.9}, "film": {"formula": "YOF", "space_group": "R-3m", "lattice_lengths_A": [3.786, 3.786, 18.832], "face": "(0001)", "cells_in_the_ending": 1, "outer_planes_before_relaxing": "F, Y at 1.0 Å, O at 1.6 Å", "on_the_relaxed_bare_face": "each element's outermost atom lies at a depth of 0.0 Å for F, 1.1 Å for Y and 1.7 Å for O", "note": "The lattice lengths are the unstrained crystal's, and the bare levels the strained film's.", "hse06_gap_eV": 6.66, "r2scan_rvv10_gap_without_spin_orbit_coupling_eV": 5.47, "spin_orbit_coupling_included": true, "bare_ionisation_energy_eV": 7.62, "bare_electron_affinity_eV": 0.96}, "fit": "3 cells of YOF(0001) on 4 of ZnO(0001)A, with [1-100] along [11-20], in 36.2 Å² and 126 atoms; the film is strained by −1.4% and −1.4% in the plane and +1.6% along its normal", "values": {"valence_offset_eV": -0.1, "conduction_offset_eV": 4.04, "work_of_separation_J_per_m2": 1.2, "shortest_distance_across_A": 1.89, "interface_dipole_eV": 0.1, "alignment": "between types I and II, as the two valence edges are nearly level"}, "standard_errors": {"valence_offset_eV": 0.14, "conduction_offset_eV": 0.14, "interface_dipole_eV": 0.14}, "definitions": {"valence_offset_eV": "The film's valence edge less the substrate's.", "conduction_offset_eV": "The film's conduction edge less the substrate's.", "work_of_separation_J_per_m2": "The energy to part the interface into two relaxed slabs, with the film still strained.", "shortest_distance_across_A": "The shortest distance between an atom of the substrate and one of the film.", "interface_dipole_eV": "How far joining raises the film's levels against the substrate's, from where a common vacuum level puts them.", "standard_errors": "Rough allowances for tied endings, a field in a slab, charge in r²SCAN's bands or a semimetal's gap on the k-mesh. They aren't statistical, and leave out the method's own error."}, "search": ["the learned potential PET-MAD, with D3's dispersion, relaxed 32 placings of 2 pairs of endings, and has a work of separation of 1.29 J/m² for this one", "ZnO(0001)A is made neutral by a partly filled outer plane, and ends, before relaxing and in 4 cells of its face, in O, Zn₄ at 2.0 Å, O₄ at 2.6 Å", "YOF ends, before relaxing and in one cell of its face, in F, Y at 1.0 Å, O at 1.6 Å"], "other_endings": ["in the same DFT with ZnO ending in Zn₃, O₄ at 0.6 Å, Zn₄ at 2.6 Å, which ranks 0.56 J/m² behind: valence offset −1.98 eV, conduction offset +2.16 eV, dipole −0.50 eV and work of separation 0.61 J/m², with a bare ionisation energy of 6.13 eV for ZnO and F–Zn nearest across (its joined cell's furthest atom, of Zn, moved 0.61 Å; less sure, for a field in a slab and states deep in a bare slab's gap)"], "bonding": "shortest distance across 1.89 Å (F–Zn, the film's atom first); contacts within 1.17 times their covalent radii and 0.7 Å of both atoms' shortest: F–Zn 8.3 per nm² at 1.89–2.00 Å, Y–O 8.3 per nm² at 2.33–2.50 Å", "structure": {"cell_A": [[6.464, 0.0, 0.0], [-3.232, 5.598, 0.0], [0.0, 0.0, 56.0]], "symbols": "O O O Zn Zn Zn Zn O O O O Zn Zn Zn Zn O O O O Zn Zn Zn Zn O O O O Zn Zn Zn Zn O O O O Zn Zn Zn Zn O O O O Zn Zn Zn Zn O O O O Zn Zn Zn Zn O O O O Zn Zn Zn Zn O O O O Zn Zn Zn Zn O F Y O O Y F F Y O O Y F F Y O O Y F F Y O O Y F F Y O O Y F F Y O O Y F F Y O O Y F F Y O O Y F F Y O O Y F", "substrate_atoms": 72, "positions_from_the_learned_potential_A": [[3.26, 3.75, 7.24], [1.61, 0.9, 7.24], [-0.03, 3.75, 7.24], [1.61, 4.39, 7.81], [2.99, 2.0, 7.82], [-1.62, 4.67, 7.75], [0.24, 2.0, 7.82], [1.62, 4.68, 9.75], [3.24, 1.86, 9.76], [-1.62, 4.67, 9.8], [-0.01, 1.86, 9.76], [4.85, 0.93, 10.4], [3.25, 3.74, 10.39], [1.62, 0.91, 10.4], [-0.02, 3.74, 10.39], [4.85, 0.93, 12.37], [3.23, 3.73, 12.37], [1.62, 0.93, 12.37], [-0.0, 3.73, 12.37], [1.62, 4.66, 12.99], [3.23, 1.87, 12.99], [-1.62, 4.66, 12.99], [-0.0, 1.87, 12.99], [1.62, 4.66, 14.97], [3.23, 1.87, 14.97], [-1.62, 4.66, 14.97], [-0.0, 1.87, 14.97], [4.85, 0.93, 15.59], [3.23, 3.73, 15.59], [1.62, 0.93, 15.59], [-0.0, 3.73, 15.59], [4.85, 0.93, 17.57], [3.23, 3.73, 17.57], [1.62, 0.93, 17.57], [-0.0, 3.73, 17.57], [1.62, 4.66, 18.19], [3.23, 1.87, 18.19], [-1.62, 4.66, 18.19], [-0.0, 1.87, 18.19], [1.62, 4.66, 20.17], [3.23, 1.87, 20.17], [-1.62, 4.66, 20.17], [-0.0, 1.87, 20.17], [4.85, 0.93, 20.79], [3.23, 3.73, 20.79], [1.62, 0.93, 20.79], [-0.0, 3.73, 20.79], [4.85, 0.93, 22.77], [3.23, 3.73, 22.77], [1.62, 0.93, 22.77], [-0.0, 3.73, 22.77], [1.62, 4.66, 23.39], [3.23, 1.87, 23.39], [-1.62, 4.66, 23.39], [-0.0, 1.87, 23.39], [1.59, 4.66, 25.38], [3.22, 1.87, 25.37], [-1.59, 4.7, 25.37], [-0.0, 1.84, 25.35], [4.84, 0.95, 25.99], [3.25, 3.75, 25.93], [1.6, 0.96, 26.05], [-0.02, 3.69, 25.99], [4.82, 0.95, 27.96], [3.3, 3.8, 27.9], [1.6, 0.99, 28.03], [-0.04, 3.6, 27.96], [1.57, 4.64, 28.32], [3.23, 1.95, 28.51], [-1.56, 4.7, 28.53], [-0.05, 1.79, 28.88], [-0.2, 1.38, 30.76], [-1.34, 3.14, 48.76], [-0.27, 1.27, 47.67], [0.81, 3.14, 47.08], [-0.27, 1.27, 45.39], [-2.42, 5.01, 44.81], [-1.35, 3.14, 43.72], [4.04, 1.27, 42.37], [-1.35, 3.14, 41.3], [-0.27, 1.27, 40.72], [-1.35, 3.14, 39.0], [-0.27, 1.27, 38.42], [0.81, 3.14, 37.35], [-0.26, 1.29, 35.99], [-2.41, 4.99, 34.89], [-1.32, 3.1, 34.28], [3.98, 1.25, 32.63], [-1.29, 3.05, 31.98], [1.57, 4.19, 30.17], [1.89, 5.01, 48.76], [2.96, 3.14, 47.67], [-2.42, 5.0, 47.08], [2.96, 3.14, 45.39], [4.04, 1.27, 44.81], [1.89, 5.01, 43.72], [0.81, 3.14, 42.37], [1.89, 5.01, 41.3], [2.96, 3.14, 40.72], [1.89, 5.01, 39.0], [2.96, 3.14, 38.42], [-2.42, 5.01, 37.35], [2.97, 3.12, 35.96], [4.02, 1.27, 34.9], [1.91, 5.03, 34.36], [0.86, 3.22, 32.59], [1.96, 5.14, 32.06], [3.35, 2.35, 30.44], [1.89, 1.27, 48.76], [-0.27, 5.0, 47.67], [4.04, 1.27, 47.08], [-0.27, 5.0, 45.39], [0.81, 3.14, 44.81], [1.89, 1.27, 43.72], [-2.42, 5.0, 42.37], [1.89, 1.27, 41.3], [-0.27, 5.01, 40.72], [1.89, 1.27, 39.0], [-0.27, 5.01, 38.42], [4.04, 1.27, 37.35], [-0.28, 5.0, 35.96], [0.82, 3.15, 34.88], [1.84, 1.27, 34.28], [-2.41, 4.94, 32.6], [1.79, 1.28, 31.97], [-1.01, 4.92, 30.45]], "relaxed_positions_A": [[3.26, 3.75, 7.24], [1.61, 0.9, 7.24], [-0.03, 3.75, 7.24], [1.61, 4.39, 7.81], [2.99, 2.0, 7.82], [-1.62, 4.67, 7.75], [0.24, 2.0, 7.82], [1.62, 4.68, 9.75], [3.24, 1.86, 9.76], [-1.62, 4.67, 9.8], [-0.01, 1.86, 9.76], [4.85, 0.93, 10.4], [3.25, 3.74, 10.39], [1.62, 0.91, 10.4], [-0.02, 3.74, 10.39], [4.85, 0.93, 12.37], [3.23, 3.73, 12.37], [1.62, 0.93, 12.37], [0.0, 3.73, 12.37], [1.62, 4.66, 12.99], [3.23, 1.87, 12.99], [-1.62, 4.66, 12.99], [0.0, 1.87, 12.99], [1.62, 4.66, 14.97], [3.23, 1.87, 14.97], [-1.62, 4.66, 14.97], [0.0, 1.87, 14.97], [4.85, 0.93, 15.59], [3.23, 3.73, 15.59], [1.62, 0.93, 15.59], [0.0, 3.73, 15.59], [4.85, 0.93, 17.57], [3.23, 3.73, 17.57], [1.62, 0.93, 17.57], [0.0, 3.73, 17.57], [1.62, 4.66, 18.19], [3.23, 1.87, 18.19], [-1.62, 4.66, 18.19], [0.0, 1.87, 18.19], [1.62, 4.66, 20.17], [3.23, 1.87, 20.17], [-1.62, 4.66, 20.17], [0.0, 1.87, 20.17], [4.85, 0.93, 20.79], [3.23, 3.73, 20.79], [1.62, 0.93, 20.79], [0.0, 3.73, 20.79], [4.85, 0.93, 22.77], [3.23, 3.73, 22.77], [1.62, 0.93, 22.77], [0.0, 3.73, 22.77], [1.62, 4.66, 23.39], [3.23, 1.87, 23.39], [-1.62, 4.66, 23.39], [0.0, 1.87, 23.39], [1.6, 4.66, 25.37], [3.22, 1.88, 25.36], [-1.59, 4.7, 25.36], [-0.0, 1.84, 25.34], [4.85, 0.95, 26.0], [3.26, 3.76, 25.93], [1.6, 0.96, 26.05], [-0.02, 3.69, 26.0], [4.82, 0.95, 27.97], [3.3, 3.81, 27.89], [1.61, 1.0, 28.03], [-0.04, 3.6, 27.95], [1.58, 4.65, 28.33], [3.24, 1.96, 28.52], [-1.55, 4.71, 28.54], [-0.04, 1.8, 28.9], [-0.2, 1.38, 30.77], [-1.34, 3.13, 48.73], [-0.27, 1.26, 47.64], [0.81, 3.13, 47.05], [-0.27, 1.26, 45.36], [-2.42, 5.0, 44.78], [-1.35, 3.13, 43.7], [4.04, 1.26, 42.34], [-1.35, 3.13, 41.27], [-0.27, 1.26, 40.69], [-1.35, 3.13, 38.97], [-0.27, 1.26, 38.39], [0.81, 3.13, 37.32], [-0.26, 1.28, 35.98], [-2.41, 4.98, 34.89], [-1.33, 3.09, 34.28], [3.98, 1.24, 32.63], [-1.29, 3.05, 31.98], [1.58, 4.19, 30.17], [1.89, 5.0, 48.73], [2.96, 3.13, 47.64], [-2.42, 4.99, 47.05], [2.96, 3.13, 45.36], [4.04, 1.26, 44.78], [1.89, 4.99, 43.7], [0.81, 3.13, 42.34], [1.89, 5.0, 41.27], [2.96, 3.13, 40.69], [1.89, 4.99, 38.97], [2.96, 3.13, 38.39], [-2.42, 4.99, 37.32], [2.97, 3.11, 35.95], [4.02, 1.26, 34.9], [1.91, 5.02, 34.36], [0.86, 3.21, 32.59], [1.96, 5.13, 32.06], [3.34, 2.35, 30.45], [1.89, 1.26, 48.73], [-0.27, 4.99, 47.64], [4.04, 1.26, 47.05], [-0.27, 4.99, 45.36], [0.81, 3.13, 44.78], [1.89, 1.26, 43.7], [-2.42, 4.99, 42.34], [1.89, 1.26, 41.27], [-0.27, 5.0, 40.69], [1.89, 1.26, 38.97], [-0.27, 5.0, 38.39], [4.04, 1.26, 37.32], [-0.28, 5.0, 35.95], [0.82, 3.14, 34.88], [1.84, 1.26, 34.28], [-2.42, 4.93, 32.6], [1.79, 1.27, 31.97], [-1.0, 4.91, 30.45]], "largest_force_eV_per_A": 0.042}, "notes_on_the_results": {"warnings": ["The slab of ZnO carries a field, by which its levels are put 0.95 eV higher at the interface than in its middle. The values are less sure for that.", "Alone, the slab of ZnO has states deep in its gap, as a face that isn't fully reconstructed does. Its bare levels, the dipole and the work may therefore be far from a real surface's, and so may the line-up where the crystals hardly bond.", "The joined cell has rearranged, moving an atom of F in YOF by 3.1 Å, and another search could end elsewhere.", "The crystals have begun to react or mix, and the values include that. These atoms have lost at least half of their shortest bonds to their own crystal, and are bonded to the other: 1 F of YOF (from Y to Zn).", "Alone, the slab of ZnO has rearranged, moving an atom of O by 2.0 Å. Its bare levels are that slab's, and the work is measured against it."]}, "run_times": ["structure search with the learned potential PET-MAD and D3 (126 atoms): 287 s on 16 vCPUs (Intel Xeon).", "r²SCAN+rVV10 potentials and edges of a bulk crystal in our DFT code, 2 runs (4 to 6 atoms): 4 to 11 s each on 16 vCPUs (AMD EPYC).", "HSE06 band edges of a bulk crystal in our DFT code, 2 runs (4 to 6 atoms): 9 to 13 s each on 16 vCPUs (AMD EPYC, Intel Xeon).", "r²SCAN+rVV10 relaxation of a slab in our DFT code, 5 runs (54 to 126 atoms): 69 to 471 s each on 16 vCPUs (AMD EPYC).", "r²SCAN+rVV10 single point of a slab in our DFT code, 5 runs (54 to 126 atoms): 22 to 174 s each on 16 vCPUs (AMD EPYC, Intel Xeon)."]}